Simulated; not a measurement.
{"material": "P-3m1 PtS₂(0001) on R-3m KPrTe₂(0001)", "family": "junctions of semiconductors and insulators", "design": {"substrate": "KPrTe2", "film": "PtS2", "fit": 1}, "method": "One abrupt interface between two stoichiometric slabs in vacuum, at 0 K, with the film strained to the substrate. Indices are on the axes of each space group's standard setting. Each crystal was relaxed beforehand in r²SCAN+rVV10 in VASP. The learned potential PET-MAD ranked its faces and endings, and with D3 chose the arrangement, and but for magnetic metals and some other magnets set the film's thinning and inner displacements and each slab's far face, which DFT holds as they are. r²SCAN+rVV10 in our DFT code (PAW, 480 eV, dipole correction) relaxed up to 6 Å on each side of the interface, and the same atoms of each slab alone, for up to three pairs of endings. The values are those of the pair with the highest work of separation less the cost of its two cuts, which is the potential's less what the bare slabs gain in DFT. Band edges are those of the unstrained bulk crystals in HSE06, plus any spin–orbit shift from r²SCAN in VASP, lined up by the atoms' potentials in each slab's middle, and followed to the interface along any field there.", "check_against_measurements": {"summary": "The valence offsets were compared with published measurements on 103 pairs, whatever face was measured, and the conduction offsets on 40, many of them derived from measured gaps. They were 0.91 and 0.93 eV off (root mean square). Half of the valence offsets were within 0.38 eV, but 19 missed by over 1 eV, and the worst by 3.9 eV. Sorted afterwards, those with a face that is said to be made neutral by a partly filled plane, or with a warning of a field, did no better than predicting no change, and those with a gap of over 6 eV were about 1.2 eV off. The work and the dipole are unchecked. About a fifth of the library was added after this comparison: most of its magnets, ordered alloys and semimetals, every crystal of over 24 atoms, and those with Pr, Nd or a noble gas.", "properties": {"valence offset": {"bar": "missed, with a mean error in a change of 0.92 eV, against a bar of 0.35 and 1.76 for predicting no change", "least_change_taken_as_resolved": "0.95 eV"}, "conduction offset": {"bar": "missed, with a mean error in a change of 0.70 eV, against a bar of 0.35 and 1.42 for predicting no change", "least_change_taken_as_resolved": "0.95 eV"}}}, "warnings": ["The 4f electrons of Pr are held in the core, as for a trivalent atom, by pslibrary's PAW files with an added f projector that was set by agreement with VASP.", "In real KPrTe₂, 4f levels can lie inside this gap, which may then be narrower, and neither code has them.", "Nothing tests how far the two crystals would react in time, or whether this interface could be grown. Other faces, endings or oxygen contents can give very different values."], "caution": "Some of these results are doubtful; see the notes after them.", "substrate": {"formula": "KPrTe2", "space_group": "R-3m", "lattice_lengths_A": [4.626, 4.626, 24.361], "face": "(0001)", "cells_in_the_ending": 2, "outer_planes_before_relaxing": "K, Te₂ at 2.3 Å", "on_the_relaxed_bare_face": "each element's outermost atom lies at a depth of 0.0 Å for K, 1.9 Å for Te and 3.7 Å for Pr", "hse06_gap_eV": 1.6, "r2scan_rvv10_gap_without_spin_orbit_coupling_eV": 1.53, "spin_orbit_coupling_included": true, "bare_ionisation_energy_eV": 2.29, "bare_electron_affinity_eV": 0.69}, "film": {"formula": "PtS2", "space_group": "P-3m1", "lattice_lengths_A": [3.556, 3.556, 5.094], "face": "(0001)", "cells_in_the_ending": 1, "outer_planes_before_relaxing": "S, Pt at 1.2 Å, S at 2.5 Å", "on_the_relaxed_bare_face": "each element's outermost atom lies at a depth of 0.0 Å for S and 1.3 Å for Pt", "note": "The lattice lengths are the unstrained crystal's, and the bare levels the strained film's.", "hse06_gap_eV": 1.2, "r2scan_rvv10_gap_without_spin_orbit_coupling_eV": 0.73, "spin_orbit_coupling_included": true, "bare_ionisation_energy_eV": 5.95, "bare_electron_affinity_eV": 4.75}, "fit": "7 cells of PtS₂(0001) on 4 of KPrTe₂(0001), with [41-50] along [1-210], in 74.1 Å² and 153 atoms; the film is strained by −1.7% and −1.7% in the plane and +2.5% along its normal", "values": {"valence_offset_eV": -1.11, "conduction_offset_eV": -1.51, "work_of_separation_J_per_m2": 0.3, "shortest_distance_across_A": 3.16, "interface_dipole_eV": 2.55, "alignment": "staggered (type II), with the lower conduction edge in PtS₂ and the higher valence edge in KPrTe₂"}, "standard_errors": {"valence_offset_eV": 0.2, "conduction_offset_eV": 0.2, "interface_dipole_eV": 0.2}, "definitions": {"valence_offset_eV": "The film's valence edge less the substrate's.", "conduction_offset_eV": "The film's conduction edge less the substrate's.", "work_of_separation_J_per_m2": "The energy to part the interface into two relaxed slabs, with the film still strained.", "shortest_distance_across_A": "The shortest distance between an atom of the substrate and one of the film.", "interface_dipole_eV": "How far joining raises the film's levels against the substrate's, from where a common vacuum level puts them.", "standard_errors": "Rough allowances for tied endings, a field in a slab, charge in r²SCAN's bands or a semimetal's gap on the k-mesh. They aren't statistical, and leave out the method's own error."}, "search": ["the learned potential PET-MAD, with D3's dispersion, relaxed 32 placings, and has a work of separation of 0.55 J/m² for this one", "KPrTe₂(0001) is made neutral by a partly filled outer plane, and ends, before relaxing and in 2 cells of its face, in K, Te₂ at 2.3 Å", "PtS₂ ends, before relaxing and in one cell of its face, in S, Pt at 1.2 Å, S at 2.5 Å", "the potential has no spin, and was given La in place of Pr"], "other_endings": [], "bonding": "shortest distance across 3.16 Å (S–K, the film's atom first); contacts within 1.17 times their covalent radii and 0.7 Å of both atoms' shortest: S–K 5.4 per nm² at 3.16–3.26 Å", "structure": {"cell_A": [[-9.252, 0.0, 0.0], [4.626, -8.013, 0.0], [0.0, 0.0, 64.0]], "symbols": "K Te Te Pr Pr Te Te K K Te Te Pr Pr Te Te K K Te Te Pr Pr Te Te K K Te Te Pr Pr Te Te K K Te Te Pr Pr Te Te K K Te Te Pr Pr Te Te K S Pt S S Pt S S Pt S S Pt S S Pt S S Pt S S Pt S S Pt S S Pt S S Pt S S Pt S S Pt S S Pt S S Pt S S Pt S S Pt S S Pt S S Pt S S Pt S S Pt S S Pt S S Pt S S Pt S S Pt S S Pt S S Pt S S Pt S S Pt S S Pt S S Pt S S Pt S S Pt S S Pt S S Pt S S Pt S", "substrate_atoms": 48, "positions_from_the_learned_potential_A": [[-2.34, -4.02, 7.06], [-4.65, -5.36, 9.0], [-2.29, -1.33, 8.98], [0.02, -2.67, 10.79], [-4.65, -2.68, 10.8], [-2.31, -4.01, 12.6], [-0.0, -0.0, 12.6], [-2.31, -1.34, 14.87], [-4.63, -5.34, 14.87], [-4.63, -2.67, 17.15], [0.0, -2.67, 17.15], [-6.94, -4.01, 18.93], [-2.31, -4.01, 18.93], [-2.31, -1.34, 20.72], [-4.63, -5.34, 20.72], [0.0, -2.67, 22.99], [-4.63, -2.67, 22.99], [-2.31, -4.01, 25.27], [-6.94, -4.01, 25.27], [-4.64, -5.35, 27.11], [-2.3, -1.33, 27.08], [-0.0, -2.67, 28.82], [-4.64, -2.67, 28.82], [-2.35, -3.96, 30.94], [-4.65, -0.02, 7.06], [-6.96, -1.35, 9.0], [0.02, -5.33, 8.98], [2.33, -6.67, 10.79], [-2.33, -6.69, 10.8], [-4.63, -0.0, 12.6], [2.31, -4.01, 12.6], [0.0, -5.34, 14.87], [-6.94, -1.34, 14.87], [-2.31, -6.68, 17.15], [2.31, -6.68, 17.15], [-9.25, -0.0, 18.93], [-4.63, -0.0, 18.93], [-0.0, -5.34, 20.72], [-6.94, -1.34, 20.72], [2.31, -6.68, 22.99], [-2.31, -6.68, 22.99], [0.0, -8.01, 25.27], [-4.63, -8.01, 25.27], [-6.96, -1.34, 27.11], [0.02, -5.34, 27.09], [2.33, -6.67, 28.83], [-2.31, -6.67, 28.85], [-4.59, -0.01, 30.93], [3.61, -7.61, 56.94], [-2.34, -1.12, 55.67], [1.63, -7.23, 54.42], [3.6, -7.61, 51.74], [-2.34, -1.12, 50.48], [1.63, -7.22, 49.22], [3.6, -7.61, 46.52], [-2.34, -1.12, 45.26], [1.63, -7.22, 44.0], [3.6, -7.61, 41.3], [-2.34, -1.12, 40.04], [1.63, -7.22, 38.78], [3.62, -7.61, 36.05], [-2.33, -1.13, 34.82], [1.63, -7.24, 33.56], [-2.34, -6.46, 56.94], [-3.66, -7.99, 55.67], [-4.32, -6.08, 54.42], [-2.34, -6.46, 51.74], [-3.66, -7.99, 50.48], [-4.32, -6.08, 49.22], [-2.34, -6.46, 46.52], [-3.66, -7.99, 45.26], [-4.32, -6.08, 44.0], [-2.34, -6.46, 41.3], [-3.66, -7.99, 40.04], [-4.32, -6.08, 38.78], [-2.35, -6.47, 36.06], [-3.67, -7.99, 34.79], [-4.32, -6.08, 33.51], [-4.98, -4.18, 56.94], [2.95, -5.7, 55.67], [-6.96, -3.79, 54.42], [-4.99, -4.17, 51.74], [2.94, -5.7, 50.48], [-6.97, -3.79, 49.22], [-4.99, -4.17, 46.52], [2.94, -5.7, 45.26], [-6.97, -3.79, 44.0], [-4.99, -4.17, 41.3], [2.94, -5.7, 40.04], [-6.97, -3.79, 38.78], [-4.98, -4.18, 36.05], [2.95, -5.7, 34.79], [-6.96, -3.79, 33.52], [0.97, -5.32, 56.94], [-0.35, -6.85, 55.67], [-1.01, -4.94, 54.42], [0.96, -5.32, 51.74], [-0.36, -6.84, 50.48], [-1.02, -4.94, 49.22], [0.96, -5.32, 46.52], [-0.36, -6.84, 45.26], [-1.02, -4.94, 44.0], [0.96, -5.32, 41.3], [-0.36, -6.84, 40.04], [-1.02, -4.94, 38.78], [0.98, -5.32, 36.06], [-0.35, -6.86, 34.82], [-1.0, -4.96, 33.55], [-1.68, -3.03, 56.94], [-3.0, -4.56, 55.67], [-3.66, -2.65, 54.42], [-1.68, -3.03, 51.74], [-3.0, -4.55, 50.48], [-3.66, -2.65, 49.22], [-1.68, -3.03, 46.52], [-3.0, -4.55, 45.26], [-3.66, -2.65, 44.0], [-1.68, -3.03, 41.3], [-3.0, -4.55, 40.04], [-3.66, -2.65, 38.78], [-1.67, -3.04, 36.06], [-3.0, -4.57, 34.8], [-3.66, -2.64, 33.55], [-4.32, -0.74, 56.94], [-5.64, -2.27, 55.67], [-6.3, -0.36, 54.42], [-4.33, -0.74, 51.74], [-5.65, -2.26, 50.48], [-6.31, -0.36, 49.22], [-4.33, -0.74, 46.52], [-5.65, -2.26, 45.26], [-6.31, -0.36, 44.0], [-4.33, -0.74, 41.3], [-5.65, -2.26, 40.04], [-6.31, -0.36, 38.78], [-4.32, -0.75, 36.07], [-5.65, -2.27, 34.81], [-6.31, -0.37, 33.55], [-7.62, -1.89, 56.94], [0.31, -3.41, 55.67], [-0.35, -1.5, 54.42], [-7.63, -1.88, 51.74], [0.3, -3.41, 50.48], [-0.36, -1.5, 49.22], [-7.63, -1.88, 46.52], [0.3, -3.41, 45.26], [-0.36, -1.5, 44.0], [-7.63, -1.88, 41.3], [0.3, -3.41, 40.04], [-0.36, -1.5, 38.78], [-7.63, -1.89, 36.05], [0.31, -3.41, 34.8], [-0.37, -1.51, 33.53]], "relaxed_positions_A": [[-2.34, -4.02, 7.06], [-4.65, -5.36, 9.0], [-2.29, -1.33, 8.98], [0.02, -2.67, 10.79], [-4.65, -2.68, 10.8], [-2.31, -4.01, 12.6], [0.0, 0.0, 12.6], [-2.31, -1.34, 14.87], [-4.63, -5.34, 14.87], [-4.63, -2.67, 17.15], [0.0, -2.67, 17.15], [-6.94, -4.01, 18.93], [-2.31, -4.01, 18.93], [-2.31, -1.34, 20.72], [-4.63, -5.34, 20.72], [0.0, -2.67, 22.99], [-4.63, -2.67, 22.99], [-2.31, -4.01, 25.27], [-6.94, -4.01, 25.27], [-4.64, -5.35, 27.07], [-2.3, -1.32, 27.08], [0.01, -2.66, 28.84], [-4.66, -2.68, 28.82], [-2.37, -3.99, 30.87], [-4.65, -0.02, 7.06], [-6.96, -1.35, 9.0], [0.02, -5.33, 8.98], [2.33, -6.67, 10.79], [-2.33, -6.69, 10.8], [-4.63, 0.0, 12.6], [2.31, -4.01, 12.6], [0.0, -5.34, 14.87], [-6.94, -1.34, 14.87], [-2.31, -6.68, 17.15], [2.31, -6.68, 17.15], [-9.25, 0.0, 18.93], [-4.63, 0.0, 18.93], [0.0, -5.34, 20.72], [-6.94, -1.34, 20.72], [2.31, -6.68, 22.99], [-2.31, -6.68, 22.99], [0.0, -8.01, 25.27], [-4.63, -8.01, 25.27], [-6.97, -1.34, 27.07], [0.01, -5.33, 27.08], [2.34, -6.66, 28.84], [-2.34, -6.69, 28.84], [-4.6, 0.0, 30.87], [3.63, -7.63, 56.97], [-2.32, -1.14, 55.7], [1.64, -7.25, 54.45], [3.62, -7.63, 51.77], [-2.33, -1.14, 50.51], [1.64, -7.24, 49.25], [3.62, -7.63, 46.55], [-2.33, -1.14, 45.29], [1.64, -7.24, 44.03], [3.62, -7.63, 41.33], [-2.33, -1.14, 40.07], [1.64, -7.24, 38.81], [3.62, -7.61, 36.06], [-2.33, -1.13, 34.82], [1.63, -7.23, 33.55], [-2.32, -6.48, 56.97], [-3.64, -8.01, 55.7], [-4.3, -6.1, 54.45], [-2.33, -6.48, 51.77], [-3.65, -8.01, 50.51], [-4.31, -6.1, 49.25], [-2.33, -6.48, 46.55], [-3.65, -8.01, 45.29], [-4.31, -6.1, 44.03], [-2.33, -6.48, 41.33], [-3.65, -8.01, 40.07], [-4.31, -6.1, 38.81], [-2.34, -6.47, 36.07], [-3.66, -7.99, 34.8], [-4.32, -6.08, 33.52], [-4.97, -4.2, 56.97], [2.97, -5.72, 55.7], [-6.95, -3.81, 54.45], [-4.97, -4.19, 51.77], [2.96, -5.72, 50.51], [-6.95, -3.81, 49.25], [-4.97, -4.19, 46.55], [2.96, -5.72, 45.29], [-6.95, -3.81, 44.03], [-4.97, -4.19, 41.33], [2.96, -5.72, 40.07], [-6.95, -3.81, 38.81], [-4.98, -4.18, 36.06], [2.96, -5.7, 34.8], [-6.96, -3.79, 33.52], [0.98, -5.34, 56.97], [-0.34, -6.87, 55.7], [-1.0, -4.96, 54.45], [0.98, -5.34, 51.77], [-0.34, -6.86, 50.51], [-1.0, -4.96, 49.25], [0.98, -5.34, 46.55], [-0.34, -6.86, 45.29], [-1.0, -4.96, 44.03], [0.98, -5.34, 41.33], [-0.34, -6.86, 40.07], [-1.0, -4.96, 38.81], [0.98, -5.32, 36.07], [-0.35, -6.86, 34.83], [-1.0, -4.95, 33.55], [-1.66, -3.05, 56.97], [-2.98, -4.58, 55.7], [-3.64, -2.67, 54.45], [-1.67, -3.05, 51.77], [-2.99, -4.57, 50.51], [-3.65, -2.67, 49.25], [-1.67, -3.05, 46.55], [-2.99, -4.57, 45.29], [-3.65, -2.67, 44.03], [-1.67, -3.05, 41.33], [-2.99, -4.57, 40.07], [-3.65, -2.67, 38.81], [-1.67, -3.04, 36.07], [-3.0, -4.56, 34.81], [-3.66, -2.63, 33.54], [-4.3, -0.76, 56.97], [-5.62, -2.29, 55.7], [-6.29, -0.38, 54.45], [-4.31, -0.76, 51.77], [-5.63, -2.28, 50.51], [-6.29, -0.38, 49.25], [-4.31, -0.76, 46.55], [-5.63, -2.28, 45.29], [-6.29, -0.38, 44.03], [-4.31, -0.76, 41.33], [-5.63, -2.28, 40.07], [-6.29, -0.38, 38.81], [-4.32, -0.75, 36.08], [-5.65, -2.27, 34.81], [-6.3, -0.36, 33.55], [-7.61, -1.91, 56.97], [0.32, -3.43, 55.7], [-0.34, -1.52, 54.45], [-7.62, -1.9, 51.77], [0.32, -3.43, 50.51], [-0.34, -1.52, 49.25], [-7.62, -1.9, 46.55], [0.32, -3.43, 45.29], [-0.34, -1.52, 44.03], [-7.62, -1.9, 41.33], [0.32, -3.43, 40.07], [-0.34, -1.52, 38.81], [-7.63, -1.89, 36.06], [0.31, -3.41, 34.81], [-0.36, -1.51, 33.53]], "largest_force_eV_per_A": 0.046}, "notes_on_the_results": {"warnings": ["KPrTe₂'s bare levels, and so the dipole, are those of its partly filled plane, and may be far from a real surface's. So may the line-up, where the crystals hardly bond.", "In r²SCAN's narrower gaps the two crystals' bands overlap, so charge that passes between them may make the offsets too small."]}, "run_times": ["structure search with the learned potential PET-MAD and D3 (153 atoms): 246 s on 16 vCPUs (AMD EPYC).", "r²SCAN+rVV10 potentials and edges of a bulk crystal in our DFT code, 2 runs (3 to 4 atoms): 4 to 7 s each on 16 vCPUs (AMD EPYC, Intel Xeon).", "HSE06 band edges of a bulk crystal in our DFT code (4 atoms): 36 s on 16 vCPUs (AMD EPYC).", "HSE06 band edges of a bulk crystal in our DFT code (3 atoms): 6 s on 16 vCPUs (Intel Xeon).", "r²SCAN+rVV10 relaxation of a slab in our DFT code, 3 runs (48 to 153 atoms): 28 to 968 s each on 16 vCPUs (AMD EPYC, Intel Xeon).", "r²SCAN+rVV10 single point of a slab in our DFT code (153 atoms): 768 s on 60 vCPUs (Intel Xeon).", "r²SCAN+rVV10 single point of a slab in our DFT code, 2 runs (48 to 105 atoms): 73 to 90 s each on 16 vCPUs (AMD EPYC)."]}